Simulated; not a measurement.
{"series": "Co in silicides, between the sites", "what_changes": "the host", "about": "These values are gathered from the members' own records, and the series may have further members that aren't given here. A pair of members is compared in the methods that have both. The methods disagree on it if two put it in opposite orders, each by more than any stated margin, and it's otherwise too close to tell if one is within that margin. Signs are counted likewise. A percentage is null where the mean size is within the margin. Agreement between methods doesn't show that they're right.", "quantities": [{"quantity": "the solution energy from the guest's element, in eV", "methods_and_checks": [{"for": ["C49 TiSi₂", "TiSi", "TiSi₂", "Ti₅Si₃", "NiSi", "NiSi₂", "Ni₂Si", "Ni₃Si", "ZrSi₂", "NbSi₂", "MoSi₂", "Mo₃Si", "CsCl-type RuSi", "RhSi", "Pd₂Si", "TaSi₂", "WSi₂", "IrSi"], "about": "Calculated in the DFT code at 0 K, at r²SCAN's structures, which began from a learned potential's search. The other methods are single points. These solution energies haven't been checked against measurements."}, {"for": ["VSi₂"], "about": "The other methods are single points. These solution energies haven't been checked against measurements."}], "members": [{"member": "C49 TiSi₂", "r²SCAN": -0.28, "PBEsol": -0.37, "RPBE": -0.35, "optB86b-vdW": -0.35}, {"member": "TiSi", "r²SCAN": 1.73, "PBEsol": 1.41, "RPBE": 1.48, "optB86b-vdW": 1.44}, {"member": "TiSi₂", "r²SCAN": 0.77, "PBEsol": 0.69, "RPBE": 0.66, "optB86b-vdW": 0.6}, {"member": "Ti₅Si₃", "r²SCAN": 0.7, "PBEsol": 0.35, "RPBE": 0.53, "optB86b-vdW": 0.31}, {"member": "VSi₂"}, {"member": "NiSi", "note": "In its lowest form the guest has taken a host atom's site, and pushed that atom out.", "r²SCAN": 0.73, "PBEsol": 0.51, "RPBE": 0.5, "optB86b-vdW": 0.48}, {"member": "NiSi₂", "note": "In its lowest form the guest has taken a host atom's site, and pushed that atom out.", "r²SCAN": 0.35, "PBEsol": -0.08, "RPBE": 0.19, "optB86b-vdW": 0.15}, {"member": "Ni₂Si", "note": "In its lowest form the guest has taken a host atom's site, and pushed that atom out.", "r²SCAN": 3.53, "PBEsol": 3.4, "RPBE": 2.99, "optB86b-vdW": 3.12}, {"member": "Ni₃Si", "r²SCAN": 4.13, "PBEsol": 3.97, "RPBE": 3.49, "optB86b-vdW": 3.63}, {"member": "ZrSi₂", "r²SCAN": -1.26, "PBEsol": -1.43, "RPBE": -1.24, "optB86b-vdW": -1.28}, {"member": "NbSi₂", "r²SCAN": 1.14, "PBEsol": 0.96, "RPBE": 1.02, "optB86b-vdW": 0.92}, {"member": "MoSi₂", "note": "Its own record lists a doubt.", "r²SCAN": 2.36, "PBEsol": 2.1, "RPBE": 2.09, "optB86b-vdW": 1.93}, {"member": "Mo₃Si", "r²SCAN": 4.73, "PBEsol": 4.44, "RPBE": 4.29, "optB86b-vdW": 4.27}, {"member": "CsCl-type RuSi", "r²SCAN": 5.82, "PBEsol": 5.49, "RPBE": 5.21, "optB86b-vdW": 5.2}, {"member": "RhSi", "r²SCAN": 1.75, "PBEsol": 1.63, "RPBE": 1.57, "optB86b-vdW": 1.5}, {"member": "Pd₂Si", "r²SCAN": 0.8, "PBEsol": 1.25, "RPBE": 0.98, "optB86b-vdW": 1.16}, {"member": "TaSi₂", "r²SCAN": 1.3, "PBEsol": 1.05, "RPBE": 1.1, "optB86b-vdW": 1.02}, {"member": "WSi₂", "note": "Its own record lists a doubt.", "r²SCAN": 2.25, "PBEsol": 1.94, "RPBE": 1.93, "optB86b-vdW": 1.79}, {"member": "IrSi", "r²SCAN": 1.07, "PBEsol": 0.78, "RPBE": 0.85, "optB86b-vdW": 0.72}]}, {"quantity": "the migration barrier as an interstitial, along the easiest direction, in eV"}]}